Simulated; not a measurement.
{"material": "F-43m CdSe(110) on Pnma GdAlO₃(001)", "family": "junctions of semiconductors and insulators", "design": {"substrate": "GdAlO3", "film": "CdSe F-43m", "fit": 1}, "method": "One abrupt interface between two stoichiometric slabs in vacuum, at 0 K, with the film strained to the substrate. Indices are on the axes of each space group's standard setting. Each crystal was relaxed beforehand in r²SCAN+rVV10 in VASP. The learned potential PET-MAD ranked its faces and endings, and with D3 chose the arrangement, and but for magnetic metals and some other magnets set the film's thinning and inner displacements and each slab's far face, which DFT holds as they are. r²SCAN+rVV10 in our DFT code (PAW, 480 eV, dipole correction) relaxed up to 6 Å on each side of the interface, and the same atoms of each slab alone, for up to three pairs of endings. The values are those of the pair with the highest work of separation less the cost of its two cuts, which is the potential's less what the bare slabs gain in DFT. Band edges are those of the unstrained bulk crystals in HSE06, plus any spin–orbit shift from r²SCAN in VASP, lined up by the atoms' potentials in each slab's middle, and followed to the interface along any field there.", "check_against_measurements": {"summary": "The valence offsets were compared with published measurements on 103 pairs, whatever face was measured, and the conduction offsets on 40, many of them derived from measured gaps. They were 0.91 and 0.93 eV off (root mean square). Half of the valence offsets were within 0.38 eV, but 19 missed by over 1 eV, and the worst by 3.9 eV. Sorted afterwards, those with a face that is said to be made neutral by a partly filled plane, or with a warning of a field, did no better than predicting no change, and those with a gap of over 6 eV were about 1.2 eV off. The work and the dipole are unchecked. About a fifth of the library was added after this comparison: most of its magnets, ordered alloys and semimetals, every crystal of over 24 atoms, and those with Pr, Nd or a noble gas.", "properties": {"valence offset": {"bar": "missed, with a mean error in a change of 0.92 eV, against a bar of 0.35 and 1.76 for predicting no change", "least_change_taken_as_resolved": "0.95 eV"}, "conduction offset": {"bar": "missed, with a mean error in a change of 0.70 eV, against a bar of 0.35 and 1.42 for predicting no change", "least_change_taken_as_resolved": "0.95 eV"}}}, "known_limit": "Where our DFT code holds a lanthanide's 4f shell in the core, it uses pslibrary's PAW files with an added f projector. That projector was set by agreement with VASP, so a repeat in VASP isn't wholly independent. Our DFT code often warns that a k-mesh, which is shifted off Γ, lacks the crystal's symmetry. For 107 bulk crystals with that warning, the HSE06 gaps were within 0.1 eV of VASP's. Its effect on the slabs is untested.", "warnings": ["The 4f electrons of Gd are held in the core, as for a trivalent atom, by pslibrary's PAW files with an added f projector that was set by agreement with VASP.", "Nothing tests whether the two crystals would react, or whether this interface could be grown. Other faces, endings or oxygen contents can give very different values."], "substrate": {"formula": "GdAlO3", "space_group": "Pnma", "lattice_lengths_A": [5.278, 7.403, 5.214], "face": "(001)", "cells_in_the_ending": 1, "outer_planes_before_relaxing": "O₂, O at 0.7 Å, Gd₂Al₂ at 1.1 Å, O at 1.5 Å", "hse06_gap_eV": 6.84, "r2scan_rvv10_gap_without_spin_orbit_coupling_eV": 5.81, "spin_orbit_coupling_included": true, "bare_ionisation_energy_eV": 7.66, "bare_electron_affinity_eV": 0.82}, "film": {"formula": "CdSe", "space_group": "F-43m", "lattice_lengths_A": [6.111, 6.111, 6.111], "face": "(110)", "cells_in_the_ending": 1, "outer_planes_before_relaxing": "CdSe, CdSe at 2.2 Å", "note": "The lattice lengths are the unstrained crystal's, and the bare levels the strained film's.", "hse06_gap_eV": 1.39, "r2scan_rvv10_gap_without_spin_orbit_coupling_eV": 1.01, "spin_orbit_coupling_included": true, "bare_ionisation_energy_eV": 6.16, "bare_electron_affinity_eV": 4.77}, "fit": "3 cells of CdSe(110) on 2 of GdAlO₃(001), with [1-1-2] along [010], in 78.1 Å² and 206 atoms; the film is strained by −0.3% and −1.1% in the plane and +0.7% along its normal", "values": {"valence_offset_eV": 1.99, "conduction_offset_eV": -3.46, "work_of_separation_J_per_m2": 0.66, "shortest_distance_across_A": 2.2, "interface_dipole_eV": 0.49, "alignment": "straddling (type I), with the lower conduction edge in CdSe and the higher valence edge in CdSe"}, "standard_errors": {"work_of_separation_J_per_m2": 0.07, "valence_offset_eV": 0.08, "conduction_offset_eV": 0.08, "interface_dipole_eV": 0.15, "shortest_distance_across_A": 0.01}, "definitions": {"valence_offset_eV": "The film's valence edge less the substrate's.", "conduction_offset_eV": "The film's conduction edge less the substrate's.", "work_of_separation_J_per_m2": "The energy to part the interface into two relaxed slabs, with the film still strained.", "shortest_distance_across_A": "The shortest distance between an atom of the substrate and one of the film.", "interface_dipole_eV": "How far joining raises the film's levels against the substrate's, from where a common vacuum level puts them.", "standard_errors": "Rough allowances for tied endings, a field in a slab, charge in r²SCAN's bands or a semimetal's gap on the k-mesh. They aren't statistical, and leave out the method's own error."}, "search": ["the learned potential PET-MAD, with D3's dispersion, relaxed 48 placings of 2 pairs of endings, and has a work of separation of 0.71 J/m² for this one", "GdAlO₃ ends, before relaxing and in one cell of its face, in O₂, O at 0.7 Å, Gd₂Al₂ at 1.1 Å, O at 1.5 Å", "CdSe ends, before relaxing and in one cell of its face, in CdSe, CdSe at 2.2 Å", "the potential has no spin, and was given Y in place of Gd"], "other_endings": ["in the same DFT with GdAlO₃ ending in O, O at 0.4 Å, O at 1.1 Å, Gd₂Al₂ at 1.5 Å, which ranks 0.00 J/m² behind: valence offset +2.14 eV, conduction offset −3.30 eV, dipole +0.19 eV and work of separation 0.79 J/m² (its joined cell's furthest atom, of O, moved 0.81 Å)", "another pair of endings ties with the first, in this ranking or in the potential's alone, so its values could have come first"], "bonding": "shortest distance across 2.20 Å (Cd–O, the film's atom first); contacts within 1.17 times their covalent radii and 0.7 Å of both atoms' shortest: Cd–O 3.8 per nm² at 2.20–2.36 Å, Se–Al 1.3 per nm² at 2.80 Å, Se–Gd 3.8 per nm² at 2.92–3.37 Å", "structure": {"cell_A": [[0.0, 7.403, 0.0], [-10.556, 0.0, 0.0], [0.0, 0.0, 56.0]], "symbols": "O O O Gd Al Al Gd O O O O O O Gd Al Al Gd O O O O O O Gd Al Al Gd O O O O O O Gd Al Al Gd O O O O O O Gd Al Al Gd O O O O O O Gd Al Al Gd O O O O O O Gd Al Al Gd O O O O O O Gd Al Al Gd O O O O O O Gd Al Al Gd O O O O O O Gd Al Al Gd O O O O O O Gd Al Al Gd O O O O O O Gd Al Al Gd O O O O O O Gd Al Al Gd O O O O O O Gd Al Al Gd O O O Cd Se Cd Se Cd Se Cd Se Cd Se Cd Se Cd Se Cd Se Cd Se Cd Se Cd Se Cd Se Cd Se Cd Se Cd Se Cd Se Cd Se Cd Se Cd Se Cd Se Cd Se Cd Se Cd Se Cd Se Cd Se Cd Se Cd Se Cd Se Cd Se Cd Se Cd Se Cd Se Cd Se", "substrate_atoms": 140, "positions_from_the_learned_potential_A": [[-3.58, 3.58, 7.43], [-3.58, 0.13, 7.43], [-5.28, 5.55, 7.97], [-2.56, 1.85, 8.27], [-5.14, 7.35, 8.4], [-5.14, 3.75, 8.4], [-2.87, 5.55, 8.23], [-0.22, 1.85, 8.48], [-1.52, 3.98, 9.36], [-1.52, 7.12, 9.36], [-4.21, 3.98, 9.95], [-4.21, 7.12, 9.95], [-2.79, 1.85, 10.48], [-0.28, 5.55, 10.84], [-2.64, 0.0, 10.91], [-2.64, 3.7, 10.91], [-5.05, 1.85, 10.98], [-2.51, 5.55, 11.33], [-1.12, 3.37, 12.0], [-1.12, 0.33, 12.0], [-3.73, 3.38, 12.44], [-3.73, 0.32, 12.44], [-5.2, 5.55, 13.11], [-2.42, 1.85, 13.45], [-5.28, 0.0, 13.5], [-5.28, 3.7, 13.5], [-2.85, 5.55, 13.55], [-0.08, 1.85, 13.9], [-1.51, 4.0, 14.62], [-1.51, 7.1, 14.62], [-4.15, 4.0, 14.99], [-4.15, 7.1, 14.99], [-2.72, 1.85, 15.71], [-0.22, 5.55, 16.06], [-2.64, 0.0, 16.11], [-2.64, 3.7, 16.11], [-5.06, 1.85, 16.16], [-2.56, 5.55, 16.51], [-1.13, 3.4, 17.23], [-1.13, 0.3, 17.23], [-3.77, 3.4, 17.6], [-3.77, 0.3, 17.6], [-5.2, 5.55, 18.32], [-2.42, 1.85, 18.67], [-5.28, 0.0, 18.72], [-5.28, 3.7, 18.72], [-2.85, 5.55, 18.77], [-0.08, 1.85, 19.11], [-1.56, 4.02, 19.77], [-1.55, 7.09, 19.78], [-4.17, 4.02, 20.23], [-4.16, 7.08, 20.22], [-2.77, 1.85, 20.88], [-0.25, 5.56, 21.22], [-2.64, 7.4, 21.31], [-2.64, 3.7, 21.3], [-5.01, 1.85, 21.33], [-2.51, 5.55, 21.73], [-1.08, 3.36, 22.25], [-1.06, 0.29, 22.29], [-3.73, 3.41, 22.89], [-3.77, 0.34, 22.83], [-5.06, 5.58, 23.54], [-2.37, 1.83, 23.92], [-5.38, 0.04, 23.79], [-5.39, 3.71, 23.79], [-2.77, 5.54, 23.97], [-0.0, 1.84, 24.21], [-1.52, 3.84, 24.8], [-1.8, 7.28, 24.75], [-8.86, 3.58, 7.43], [-8.86, 0.13, 7.43], [-0.0, 5.55, 7.97], [-7.83, 1.85, 8.27], [-10.42, 7.35, 8.4], [-10.42, 3.75, 8.4], [-8.15, 5.55, 8.23], [-5.49, 1.85, 8.48], [-6.8, 3.98, 9.36], [-6.8, 7.12, 9.36], [-9.49, 3.98, 9.95], [-9.49, 7.12, 9.95], [-8.07, 1.85, 10.48], [-5.56, 5.55, 10.84], [-7.92, 0.0, 10.91], [-7.92, 3.7, 10.91], [-10.33, 1.85, 10.98], [-7.79, 5.55, 11.33], [-6.39, 3.37, 12.0], [-6.39, 0.33, 12.0], [-9.01, 3.38, 12.44], [-9.01, 0.32, 12.44], [-10.47, 5.55, 13.11], [-7.7, 1.85, 13.45], [0.0, 0.0, 13.5], [0.0, 3.7, 13.5], [-8.13, 5.55, 13.55], [-5.36, 1.85, 13.9], [-6.79, 4.0, 14.62], [-6.79, 7.1, 14.62], [-9.43, 4.0, 14.99], [-9.43, 7.1, 14.99], [-8.0, 1.85, 15.71], [-5.49, 5.55, 16.06], [-7.92, 0.0, 16.11], [-7.92, 3.7, 16.11], [-10.34, 1.85, 16.16], [-7.84, 5.55, 16.51], [-6.41, 3.4, 17.23], [-6.41, 0.3, 17.23], [-9.05, 3.4, 17.6], [-9.05, 0.3, 17.6], [-10.47, 5.55, 18.32], [-7.7, 1.85, 18.67], [0.0, 0.0, 18.72], [0.0, 3.7, 18.72], [-8.13, 5.55, 18.77], [-5.36, 1.85, 19.11], [-6.83, 4.01, 19.77], [-6.82, 7.09, 19.8], [-9.44, 4.03, 20.24], [-9.45, 7.09, 20.25], [-8.05, 1.85, 20.88], [-5.51, 5.55, 21.23], [-7.9, 0.01, 21.35], [-7.9, 3.69, 21.32], [-10.26, 1.81, 21.38], [-7.76, 5.55, 21.74], [-6.3, 3.4, 22.25], [-6.35, 0.33, 22.31], [-8.99, 3.4, 22.89], [-8.98, 0.26, 22.93], [-10.43, 5.52, 23.53], [-7.76, 1.88, 24.2], [-0.13, 0.01, 23.92], [-0.09, 3.63, 23.73], [-8.1, 5.57, 23.93], [-5.25, 1.85, 24.42], [-6.92, 3.94, 24.71], [-6.84, 7.16, 24.86], [-4.7, 2.37, 47.83], [-3.64, 4.61, 48.57], [-4.41, 5.7, 46.33], [-7.06, 5.72, 46.15], [-4.44, 2.02, 43.98], [-3.56, 4.51, 44.07], [-4.4, 5.69, 41.86], [-7.04, 5.71, 41.86], [-4.4, 1.99, 39.68], [-3.52, 4.48, 39.68], [-4.4, 5.69, 37.51], [-7.04, 5.71, 37.51], [-4.4, 1.99, 35.33], [-3.52, 4.48, 35.33], [-4.4, 5.69, 33.15], [-7.04, 5.71, 33.15], [-4.27, 1.89, 30.84], [-3.53, 4.44, 31.01], [-4.29, 5.81, 28.93], [-6.9, 5.62, 29.18], [-5.02, 2.27, 26.79], [-3.87, 4.64, 26.61], [-1.18, 4.84, 47.83], [-0.12, 7.07, 48.57], [-0.9, 0.77, 46.33], [-3.54, 0.79, 46.15], [-0.92, 4.49, 43.98], [-0.04, 6.98, 44.07], [-0.88, 0.75, 41.86], [-3.52, 0.78, 41.86], [-0.88, 4.46, 39.68], [-0.0, 6.95, 39.68], [-0.88, 0.75, 37.51], [-3.52, 0.78, 37.51], [-0.88, 4.46, 35.33], [-0.0, 6.95, 35.33], [-0.88, 0.75, 33.15], [-3.52, 0.78, 33.15], [-0.92, 4.5, 31.04], [-0.1, 7.0, 30.85], [-0.69, 0.6, 28.39], [-3.45, 0.86, 28.51], [-1.16, 4.53, 26.87], [-10.01, 6.57, 26.46], [-8.21, 7.31, 47.83], [-7.15, 2.14, 48.57], [-7.93, 3.24, 46.33], [-0.02, 3.26, 46.15], [-7.96, 6.96, 43.98], [-7.08, 2.05, 44.07], [-7.92, 3.22, 41.86], [-0.0, 3.24, 41.86], [-7.92, 6.92, 39.68], [-7.04, 2.01, 39.68], [-7.92, 3.22, 37.51], [-0.0, 3.24, 37.51], [-7.92, 6.92, 35.33], [-7.04, 2.01, 35.33], [-7.92, 3.22, 33.15], [-0.0, 3.24, 33.15], [-8.04, 7.02, 31.09], [-6.95, 1.99, 31.06], [-8.17, 3.34, 29.18], [-0.2, 3.17, 28.86], [-7.39, 6.82, 27.01], [-7.57, 2.0, 27.06]], "relaxed_positions_A": [[-3.58, 3.58, 7.43], [-3.58, 0.13, 7.43], [-5.28, 5.55, 7.97], [-2.56, 1.85, 8.27], [-5.14, 7.35, 8.4], [-5.14, 3.75, 8.4], [-2.87, 5.55, 8.23], [-0.22, 1.85, 8.48], [-1.52, 3.98, 9.36], [-1.52, 7.12, 9.36], [-4.21, 3.98, 9.95], [-4.21, 7.12, 9.95], [-2.79, 1.85, 10.48], [-0.28, 5.55, 10.84], [-2.64, 0.0, 10.91], [-2.64, 3.7, 10.91], [-5.05, 1.85, 10.98], [-2.51, 5.55, 11.33], [-1.12, 3.37, 12.0], [-1.12, 0.33, 12.0], [-3.73, 3.38, 12.44], [-3.73, 0.32, 12.44], [-5.2, 5.55, 13.11], [-2.42, 1.85, 13.45], [-5.28, 0.0, 13.5], [-5.28, 3.7, 13.5], [-2.85, 5.55, 13.55], [-0.08, 1.85, 13.9], [-1.51, 4.0, 14.62], [-1.51, 7.1, 14.62], [-4.15, 4.0, 14.99], [-4.15, 7.1, 14.99], [-2.72, 1.85, 15.71], [-0.22, 5.55, 16.06], [-2.64, 0.0, 16.11], [-2.64, 3.7, 16.11], [-5.06, 1.85, 16.16], [-2.56, 5.55, 16.51], [-1.13, 3.4, 17.23], [-1.13, 0.3, 17.23], [-3.77, 3.4, 17.6], [-3.77, 0.3, 17.6], [-5.2, 5.55, 18.32], [-2.42, 1.85, 18.67], [-5.28, 0.0, 18.72], [-5.28, 3.7, 18.72], [-2.85, 5.55, 18.77], [-0.08, 1.85, 19.11], [-1.52, 4.0, 19.82], [-1.51, 7.11, 19.83], [-4.15, 4.0, 20.21], [-4.14, 7.09, 20.2], [-2.76, 1.85, 20.94], [-0.21, 5.56, 21.28], [-2.64, 7.4, 21.33], [-2.65, 3.7, 21.32], [-5.06, 1.84, 21.34], [-2.54, 5.55, 21.72], [-1.13, 3.36, 22.34], [-1.12, 0.29, 22.39], [-3.79, 3.45, 22.87], [-3.82, 0.27, 22.83], [-5.11, 5.58, 23.66], [-2.5, 1.83, 23.98], [-5.4, 0.05, 23.87], [-5.42, 3.68, 23.84], [-2.75, 5.54, 23.99], [0.14, 1.85, 24.32], [-1.55, 3.79, 24.89], [-1.81, 7.31, 24.85], [-8.86, 3.58, 7.43], [-8.86, 0.13, 7.43], [-0.0, 5.55, 7.97], [-7.83, 1.85, 8.27], [-10.42, 7.35, 8.4], [-10.42, 3.75, 8.4], [-8.15, 5.55, 8.23], [-5.49, 1.85, 8.48], [-6.8, 3.98, 9.36], [-6.8, 7.12, 9.36], [-9.49, 3.98, 9.95], [-9.49, 7.12, 9.95], [-8.07, 1.85, 10.48], [-5.56, 5.55, 10.84], [-7.92, 0.0, 10.91], [-7.92, 3.7, 10.91], [-10.33, 1.85, 10.98], [-7.79, 5.55, 11.33], [-6.39, 3.37, 12.0], [-6.39, 0.33, 12.0], [-9.01, 3.38, 12.44], [-9.01, 0.32, 12.44], [-10.47, 5.55, 13.11], [-7.7, 1.85, 13.45], [0.0, 0.0, 13.5], [0.0, 3.7, 13.5], [-8.13, 5.55, 13.55], [-5.36, 1.85, 13.9], [-6.79, 4.0, 14.62], [-6.79, 7.1, 14.62], [-9.43, 4.0, 14.99], [-9.43, 7.1, 14.99], [-8.0, 1.85, 15.71], [-5.49, 5.55, 16.06], [-7.92, 0.0, 16.11], [-7.92, 3.7, 16.11], [-10.34, 1.85, 16.16], [-7.84, 5.55, 16.51], [-6.41, 3.4, 17.23], [-6.41, 0.3, 17.23], [-9.05, 3.4, 17.6], [-9.05, 0.3, 17.6], [-10.47, 5.55, 18.32], [-7.7, 1.85, 18.67], [0.0, 0.0, 18.72], [0.0, 3.7, 18.72], [-8.13, 5.55, 18.77], [-5.36, 1.85, 19.11], [-6.81, 4.0, 19.81], [-6.79, 7.11, 19.84], [-9.43, 4.01, 20.23], [-9.43, 7.1, 20.23], [-8.03, 1.85, 20.93], [-5.47, 5.55, 21.3], [-7.91, 0.01, 21.37], [-7.9, 3.68, 21.34], [-10.31, 1.81, 21.37], [-7.79, 5.55, 21.74], [-6.33, 3.41, 22.31], [-6.4, 0.33, 22.41], [-9.04, 3.45, 22.89], [-9.05, 0.21, 22.92], [-10.49, 5.51, 23.63], [-7.96, 1.85, 24.27], [-0.16, 0.01, 23.98], [-0.12, 3.63, 23.8], [-8.08, 5.55, 23.97], [-5.03, 1.84, 24.52], [-6.94, 3.85, 24.77], [-6.87, 7.21, 24.95], [-4.68, 2.41, 47.91], [-3.62, 4.65, 48.65], [-4.4, 5.74, 46.4], [-7.04, 5.76, 46.22], [-4.42, 2.06, 44.06], [-3.54, 4.55, 44.15], [-4.38, 5.73, 41.94], [-7.02, 5.75, 41.94], [-4.38, 2.03, 39.76], [-3.51, 4.52, 39.76], [-4.38, 5.73, 37.58], [-7.02, 5.75, 37.58], [-4.38, 2.03, 35.41], [-3.51, 4.52, 35.41], [-4.38, 5.73, 33.23], [-7.02, 5.75, 33.23], [-4.25, 1.93, 30.91], [-3.5, 4.48, 31.1], [-4.27, 5.86, 29.02], [-6.88, 5.62, 29.28], [-5.04, 2.32, 26.83], [-3.89, 4.71, 26.69], [-1.16, 4.88, 47.91], [-0.1, 7.11, 48.65], [-0.88, 0.81, 46.4], [-3.52, 0.83, 46.22], [-0.9, 4.53, 44.06], [-0.02, 7.02, 44.15], [-0.86, 0.79, 41.94], [-3.51, 0.82, 41.94], [-0.86, 4.5, 39.76], [0.01, 6.99, 39.76], [-0.86, 0.79, 37.58], [-3.51, 0.82, 37.58], [-0.86, 4.5, 35.41], [0.01, 6.99, 35.41], [-0.86, 0.79, 33.23], [-3.51, 0.82, 33.23], [-0.89, 4.54, 31.12], [-0.1, 7.04, 30.92], [-0.68, 0.62, 28.43], [-3.44, 0.91, 28.57], [-1.21, 4.54, 26.93], [-10.0, 6.55, 26.55], [-8.2, 7.35, 47.91], [-7.14, 2.18, 48.65], [-7.92, 3.28, 46.4], [-0.0, 3.3, 46.22], [-7.94, 7.0, 44.06], [-7.06, 2.09, 44.15], [-7.9, 3.26, 41.94], [0.01, 3.28, 41.94], [-7.9, 6.96, 39.76], [-7.02, 2.05, 39.76], [-7.9, 3.26, 37.58], [0.01, 3.28, 37.58], [-7.9, 6.96, 35.41], [-7.02, 2.05, 35.41], [-7.9, 3.26, 33.23], [0.01, 3.28, 33.23], [-8.04, 7.05, 31.16], [-6.92, 2.01, 31.16], [-8.17, 3.35, 29.27], [-0.21, 3.19, 28.94], [-7.39, 6.84, 27.12], [-7.56, 2.01, 27.16]], "largest_force_eV_per_A": 0.062}, "run_times": ["structure search with the learned potential PET-MAD and D3 (206 atoms): 527 s on 16 vCPUs (Intel Xeon).", "r²SCAN+rVV10 potentials and edges of a bulk crystal in our DFT code (20 atoms): 5 s on 16 vCPUs (AMD EPYC).", "HSE06 band edges of a bulk crystal in our DFT code (20 atoms): 28 s on 16 vCPUs (AMD EPYC).", "r²SCAN+rVV10 potentials and edges of a bulk crystal in our DFT code (2 atoms): 6 s on 16 vCPUs (Intel Xeon).", "HSE06 band edges of a bulk crystal in our DFT code (2 atoms): 11 s on 16 vCPUs (Intel Xeon).", "r²SCAN+rVV10 relaxation of a slab in our DFT code, 6 runs (140 to 206 atoms): 525 to 4,297 s each on 16 vCPUs (AMD EPYC, Intel Xeon).", "r²SCAN+rVV10 single point of a slab in our DFT code, 4 runs (140 to 206 atoms): 126 to 2,653 s each on 16 vCPUs (AMD EPYC, Intel Xeon).", "r²SCAN+rVV10 relaxation of a slab in our DFT code (66 atoms): 34 s on 16 vCPUs (Intel Xeon).", "r²SCAN+rVV10 single point of a slab in our DFT code (66 atoms): 45 s on 16 vCPUs (AMD EPYC)."]}